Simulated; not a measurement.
{"formula": "Na4Ge2S5", "space_group": "P-1", "property": "band gap", "method": {"name": "HSE06, without phonons or spin–orbit coupling, but for the values that name the coupling", "program": "dft", "known_error": "In our tests on 150 semiconductors to which it gave 1 to 4 eV, HSE06 missed the measured gap by 0.3 eV on average, and was up to about 1 eV too narrow in ionic ones."}, "notes": ["Coordinates of k are in the reciprocal axes of the conventional cell."], "values": {"band_gap_eV": 3.32, "gap_type": "indirect", "valence_top_at": "zone-boundary point k = (0.5, 0.5, 0)", "conduction_bottom_at": "zone-boundary point k = (0, 0.5, 0)", "least_direct_gap_eV": 3.43, "least_direct_gap_at": "zone-boundary point k = (0, 0.5, 0)", "band_gap_with_spin_orbit_eV": 3.32}, "structure": {"cell": {"a": 6.795, "b": 7.787, "c": 10.201, "alpha": 73.6, "beta": 70.65, "gamma": 81.62}, "sites": [["Na", "1a", 0, 0, 0], ["Na", "1h", 0.5, 0.5, 0.5], ["Na", "2i", 0.0797, 0.4809, 0.3167], ["Na", "2i", 0.2032, 0.0011, 0.5958], ["Na", "2i", 0.2684, 0.5036, 0.8965], ["Ge", "2i", 0.3813, 0.1606, 0.1654], ["Ge", "2i", 0.4263, 0.8379, 0.2293], ["S", "2i", 0.0656, 0.2468, 0.1521], ["S", "2i", 0.1693, 0.7461, 0.4256], ["S", "2i", 0.2638, 0.2505, 0.7475], ["S", "2i", 0.3656, 0.7376, 0.0524], ["S", "2i", 0.4563, 0.2534, 0.3257]], "relaxed_in": "r²SCAN", "starting_structure": "a guess, made by putting other elements into another crystal's structure, and relaxing or resizing it with learned potentials"}, "ground_state": {"method": "r²SCAN", "program": "dft", "energy_above_hull_meV_per_atom": 0, "band_gap_eV": 2.76, "magnetic_order": "none"}, "notes_on_the_results": {"notes": ["Spin–orbit coupling doesn't change the gap in r²SCAN on this structure, and so is taken not to change HSE06's."]}, "run_times": {"this_property": ["HSE06 single point with band energies (22 atoms, 24 k-points, bands at 5 k-points): 31 s on 32 vCPUs (Intel Xeon).", "r²SCAN+SOC single point with band energies (22 atoms, 24 k-points, with a search for the band edges over many further k-points): 26 s on 16 vCPUs (Intel Xeon).", "Together these used 23 vCPU-minutes.", "Of these, the runs added for a study of the band edges with spin–orbit coupling (methods run: r²SCAN+SOC) used 6.9 vCPU-minutes.", "A calculation may also rest on runs that weren't added for it."]}}